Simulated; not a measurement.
{"formula": "Ca3PdZn8", "space_group": "R-3m", "property": "Bader charges", "method": {"name": "r²SCAN, with Bader's analysis of the density", "program": "our DFT code", "known_error": "In our tests on over 100 crystals, our DFT code's and VASP's mean charges of an element differed by 0.01 e in the median, and by about 0.3 e at most, in perchlorates, where our DFT code's match a calculation with all the electrons."}, "notes": ["Sites are numbered by element in the order of the structure's list, and are given only where an element's atoms differ by 0.05 e or more.", "A Bader charge is not an oxidation state: in a salt it's usually smaller, and in an alloy it also counts how the atoms share the space.", "Our own script averages the atoms' charges, and gives any maximum of the density on a bond between two like atoms of a non-metal or metalloid to those atoms.", "Electrons between the atoms, as in an electride, count as an atom's unless the density has a maximum there."], "structure": {"cell": {"a": 5.386, "c": 25.965}, "sites": [["Ca", "3a", 0, 0, 0], ["Ca", "6c", 0, 0, 0.1439], ["Pd", "3b", 0, 0, 0.5], ["Zn", "6c", 0, 0, 0.3328], ["Zn", "18h", 0.166, 0.834, 0.415]], "relaxed_in": "r²SCAN", "starting_structure": "a guess, made by putting other elements into another crystal's structure, and relaxing or resizing it with learned potentials"}, "values": {"mean_charges_e": {"Ca": 1.34, "Pd": -1.16, "Zn": -0.36}, "charges_of_unlike_sites_e": {"Zn1": -0.28, "Zn2": -0.39}, "mean_basin_volumes_Å3": {"Ca": 14.1, "Pd": 24.5, "Zn": 18.8}}, "ground_state": {"method": "r²SCAN", "program": "our DFT code", "energy_above_hull_meV_per_atom": 3, "magnetic_order": "none"}, "run_times": {"this_property": ["Our DFT code, r²SCAN single point with Bader charges (12 atoms, 500 k-points): 29 s on 4 vCPUs (AMD EPYC)."]}}